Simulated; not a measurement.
{"series": "Solutes and the host's own atoms diffusing along the coincidence interface of Ir(111) with N-terminated WC-type TaN(0001)", "what_changes": "the moving element", "about": "These values are gathered from the members' own records, and the series may have further members that aren't given here. A pair of members is compared in the methods that have both. The methods disagree on it if two put it in opposite orders, each by more than any stated margin, and it's otherwise too close to tell if one is within that margin. Signs are counted likewise. A percentage is null where the mean size is within the margin. Agreement between methods doesn't show that they're right.", "quantities": [{"quantity": "activation energy in the easiest direction, in eV", "methods_and_checks": ["r²SCAN forms and saddles in the DFT code, from a learned potential's search, with the other methods as single points on those structures, scaled to their own lattices. They're at 0 K, with one defect in a small periodic cell. Each activation energy counts from the lowest state in its own cell, so an interface that binds the mover can have a higher one than the crystal and still carry more. H, B, C, N and O were made to travel only as interstitials. Guests weren't tried inside the liner or cap. This sort missed its lab check, of activation energies along wires' interfaces. Differences between liners or caps were off by 0.39 eV, or 128% of their measured size. Real liners and caps are often amorphous, and ours are crystals."], "members": [{"member": "H", "r²SCAN": 1.12, "PBEsol": 1.0, "RPBE": 1.29}, {"member": "B", "r²SCAN": 2.0, "PBEsol": 1.79, "RPBE": 1.76}, {"member": "C", "r²SCAN": 1.68, "PBEsol": 1.48, "RPBE": 1.56}, {"member": "N", "note": "For N as an interstitial, at the interface: its lowest form also has Ir of the clean cell over 0.7 Å from any site, as when the guest pushes an atom aside or takes its place, or the other material flexes. Its routes don't pass that form, so its barriers assume equilibrium between the forms, and leaving it may take more.", "r²SCAN": 1.18, "PBEsol": 1.19, "RPBE": 1.02}, {"member": "O", "note": "For O as an interstitial, at the interface: the host can rebuild around it into a structure that is 0.89 eV lower in r²SCAN, at the relaxations' settings. That was set aside, so its forms here are only metastable, and a route through rebuilt ones might have a lower top. For O as an interstitial, at the interface: its lowest form also has Ir and Ta of the clean cell over 0.7 Å from any site, as when the guest pushes an atom aside or takes its place, or the other material flexes. Its routes don't pass that form, so its barriers assume equilibrium between the forms, and leaving it may take more.", "r²SCAN": 1.67, "PBEsol": 1.84, "RPBE": 1.66}, {"member": "F", "r²SCAN": 1.95, "PBEsol": 2.09, "RPBE": 2.2}, {"member": "Si", "r²SCAN": 1.94, "PBEsol": 2.02, "RPBE": 1.82}, {"member": "S", "r²SCAN": 1.7, "PBEsol": 1.9, "RPBE": 1.6}, {"member": "Cl", "r²SCAN": 2.76, "PBEsol": 2.72, "RPBE": 2.8}, {"member": "Ir's own atoms", "r²SCAN": 2.13, "PBEsol": 2.31, "RPBE": 2.07}, {"member": "Th", "note": "For Th as an interstitial, or on a site beside an interstitial Ir atom, at the interface: its highest hop along [-101] moves 4 atoms at once, by 9.2 Å in all, in a cell only 10.9 Å wide, so its barrier may depend on that width.", "r²SCAN": 4.08, "PBEsol": 3.86, "RPBE": 3.81}], "agreement": {"margin": 0.05, "all methods": {"on_each_member's_sign": {"agree": 11, "disagree": 0}, "on_each_pair's_order": {"agree": 45, "disagree": 5, "too_close_to_tell": 5}}, "PBEsol against r²SCAN": {"on_each_member's_sign": {"agree": 11, "disagree": 0}, "on_each_pair's_order": {"agree": 47, "disagree": 2, "too_close_to_tell": 6}, "mean_difference": -0.000909, "mean_absolute_difference_as_percent_of_the_mean_size": 7.1, "mean_absolute_difference_in_changes_between_members_as_percent_of_their_mean_size": 23.1}, "RPBE against r²SCAN": {"on_each_member's_sign": {"agree": 11, "disagree": 0}, "on_each_pair's_order": {"agree": 47, "disagree": 3, "too_close_to_tell": 5}, "mean_difference": -0.0564, "mean_absolute_difference_as_percent_of_the_mean_size": 6.9, "mean_absolute_difference_in_changes_between_members_as_percent_of_their_mean_size": 21.9}}}, {"quantity": "segregation energy of the lowest state, in eV (negative where it's bound)", "methods_and_checks": ["r²SCAN forms and saddles in the DFT code, from a learned potential's search, with the other methods as single points on those structures, scaled to their own lattices. They're at 0 K, with one defect in a small periodic cell. Each activation energy counts from the lowest state in its own cell, so an interface that binds the mover can have a higher one than the crystal and still carry more. H, B, C, N and O were made to travel only as interstitials. Guests weren't tried inside the liner or cap. This sort missed its lab check, of activation energies along wires' interfaces. Differences between liners or caps were off by 0.39 eV, or 128% of their measured size. Real liners and caps are often amorphous, and ours are crystals."], "members": [{"member": "H", "r²SCAN": -1.48, "PBEsol": -1.22, "RPBE": -1.6}, {"member": "B", "r²SCAN": -1.89, "PBEsol": -1.66, "RPBE": -1.6}, {"member": "C", "r²SCAN": -2.02, "PBEsol": -1.66, "RPBE": -1.77}, {"member": "N", "note": "For N as an interstitial, at the interface: its lowest form also has Ir of the clean cell over 0.7 Å from any site, as when the guest pushes an atom aside or takes its place, or the other material flexes. Its routes don't pass that form, so its barriers assume equilibrium between the forms, and leaving it may take more.", "r²SCAN": -1.52, "PBEsol": -1.67, "RPBE": -1.5}, {"member": "O", "note": "For O as an interstitial, at the interface: the host can rebuild around it into a structure that is 0.89 eV lower in r²SCAN, at the relaxations' settings. That was set aside, so its forms here are only metastable, and a route through rebuilt ones might have a lower top. For O as an interstitial, at the interface: its lowest form also has Ir and Ta of the clean cell over 0.7 Å from any site, as when the guest pushes an atom aside or takes its place, or the other material flexes. Its routes don't pass that form, so its barriers assume equilibrium between the forms, and leaving it may take more.", "r²SCAN": -2.27, "PBEsol": -2.47, "RPBE": -2.29}, {"member": "F", "r²SCAN": -3.33, "PBEsol": -3.27, "RPBE": -3.43}, {"member": "Si", "r²SCAN": -1.48, "PBEsol": -1.41, "RPBE": -1.42}, {"member": "S", "r²SCAN": -2.5, "PBEsol": -2.48, "RPBE": -2.28}, {"member": "Cl", "r²SCAN": -3.7, "PBEsol": -3.66, "RPBE": -3.67}, {"member": "Th", "note": "For Th as an interstitial, or on a site beside an interstitial Ir atom, at the interface: its highest hop along [-101] moves 4 atoms at once, by 9.2 Å in all, in a cell only 10.9 Å wide, so its barrier may depend on that width.", "r²SCAN": -5.76, "PBEsol": -5.47, "RPBE": -5.12}], "agreement": {"margin": 0.05, "all methods": {"on_each_member's_sign": {"agree": 10, "disagree": 0}, "on_each_pair's_order": {"agree": 37, "disagree": 2, "too_close_to_tell": 6}}, "PBEsol against r²SCAN": {"on_each_member's_sign": {"agree": 10, "disagree": 0}, "on_each_pair's_order": {"agree": 38, "disagree": 0, "too_close_to_tell": 7}, "mean_difference": 0.098, "mean_absolute_difference_as_percent_of_the_mean_size": 6.5, "mean_absolute_difference_in_changes_between_members_as_percent_of_their_mean_size": 15.2}, "RPBE against r²SCAN": {"on_each_member's_sign": {"agree": 10, "disagree": 0}, "on_each_pair's_order": {"agree": 40, "disagree": 0, "too_close_to_tell": 5}, "mean_difference": 0.127, "mean_absolute_difference_as_percent_of_the_mean_size": 6.7, "mean_absolute_difference_in_changes_between_members_as_percent_of_their_mean_size": 17.7}}}, {"quantity": "activation energy in the easiest direction less the perfect crystal's, in eV", "methods_and_checks": ["r²SCAN forms and saddles in the DFT code, from a learned potential's search, with the other methods as single points on those structures, scaled to their own lattices. They're at 0 K, with one defect in a small periodic cell. Each activation energy counts from the lowest state in its own cell, so an interface that binds the mover can have a higher one than the crystal and still carry more. H, B, C, N and O were made to travel only as interstitials. Guests weren't tried inside the liner or cap. This sort missed its lab check, of activation energies along wires' interfaces. Differences between liners or caps were off by 0.39 eV, or 128% of their measured size. Real liners and caps are often amorphous, and ours are crystals."], "members": [{"member": "H", "r²SCAN": 0.82, "PBEsol": 0.57, "RPBE": 0.98}, {"member": "B", "r²SCAN": -0.4, "PBEsol": -0.71, "RPBE": -0.51}, {"member": "C", "r²SCAN": 0.13, "PBEsol": -0.25, "RPBE": 0.07}, {"member": "N", "note": "For N as an interstitial, at the interface: its lowest form also has Ir of the clean cell over 0.7 Å from any site, as when the guest pushes an atom aside or takes its place, or the other material flexes. Its routes don't pass that form, so its barriers assume equilibrium between the forms, and leaving it may take more.", "r²SCAN": -1.08, "PBEsol": -0.92, "RPBE": -0.99}, {"member": "O", "note": "For O as an interstitial, at the interface: the host can rebuild around it into a structure that is 0.89 eV lower in r²SCAN, at the relaxations' settings. That was set aside, so its forms here are only metastable, and a route through rebuilt ones might have a lower top. For O as an interstitial, at the interface: its lowest form also has Ir and Ta of the clean cell over 0.7 Å from any site, as when the guest pushes an atom aside or takes its place, or the other material flexes. Its routes don't pass that form, so its barriers assume equilibrium between the forms, and leaving it may take more.", "r²SCAN": -1.19, "PBEsol": -0.81, "RPBE": -0.97}, {"member": "F", "r²SCAN": -0.99, "PBEsol": -1.19, "RPBE": -0.61}, {"member": "Si", "r²SCAN": -1.27, "PBEsol": -1.58, "RPBE": -1.17}, {"member": "S", "r²SCAN": -1.02, "PBEsol": -1.12, "RPBE": -1.03}, {"member": "Cl", "r²SCAN": -0.43, "PBEsol": -0.74, "RPBE": -0.18}, {"member": "Ir's own atoms", "r²SCAN": -2.19, "PBEsol": -2.4, "RPBE": -2.0}, {"member": "Th", "note": "For Th as an interstitial, or on a site beside an interstitial Ir atom, at the interface: its highest hop along [-101] moves 4 atoms at once, by 9.2 Å in all, in a cell only 10.9 Å wide, so its barrier may depend on that width.", "r²SCAN": 1.08, "PBEsol": 0.47, "RPBE": 0.95}], "agreement": {"margin": 0.05, "all methods": {"on_each_member's_sign": {"agree": 10, "disagree": 1}, "on_each_pair's_order": {"agree": 47, "disagree": 7, "too_close_to_tell": 1}}, "PBEsol against r²SCAN": {"on_each_member's_sign": {"agree": 10, "disagree": 1}, "on_each_pair's_order": {"agree": 47, "disagree": 6, "too_close_to_tell": 2}, "mean_difference": -0.195, "mean_absolute_difference_as_percent_of_the_mean_size": 30.4, "mean_absolute_difference_in_changes_between_members_as_percent_of_their_mean_size": 26.3}, "RPBE against r²SCAN": {"on_each_member's_sign": {"agree": 11, "disagree": 0}, "on_each_pair's_order": {"agree": 49, "disagree": 1, "too_close_to_tell": 5}, "mean_difference": 0.0982, "mean_absolute_difference_as_percent_of_the_mean_size": 16.0, "mean_absolute_difference_in_changes_between_members_as_percent_of_their_mean_size": 17.3}}}, {"quantity": "activation energy of that mover's dilute flux in the easiest direction less the perfect crystal's, in eV (with the segregation energy counted)", "methods_and_checks": ["r²SCAN forms and saddles in the DFT code, from a learned potential's search, with the other methods as single points on those structures, scaled to their own lattices. They're at 0 K, with one defect in a small periodic cell. Each activation energy counts from the lowest state in its own cell, so an interface that binds the mover can have a higher one than the crystal and still carry more. H, B, C, N and O were made to travel only as interstitials. Guests weren't tried inside the liner or cap. This sort missed its lab check, of activation energies along wires' interfaces. Differences between liners or caps were off by 0.39 eV, or 128% of their measured size. Real liners and caps are often amorphous, and ours are crystals."], "members": [{"member": "H", "r²SCAN": -0.66, "PBEsol": -0.65, "RPBE": -0.62}, {"member": "B", "r²SCAN": -2.29, "PBEsol": -2.37, "RPBE": -2.1}, {"member": "C", "r²SCAN": -1.89, "PBEsol": -1.91, "RPBE": -1.7}, {"member": "N", "note": "For N as an interstitial, at the interface: its lowest form also has Ir of the clean cell over 0.7 Å from any site, as when the guest pushes an atom aside or takes its place, or the other material flexes. Its routes don't pass that form, so its barriers assume equilibrium between the forms, and leaving it may take more.", "r²SCAN": -2.6, "PBEsol": -2.58, "RPBE": -2.48}, {"member": "O", "note": "For O as an interstitial, at the interface: the host can rebuild around it into a structure that is 0.89 eV lower in r²SCAN, at the relaxations' settings. That was set aside, so its forms here are only metastable, and a route through rebuilt ones might have a lower top. For O as an interstitial, at the interface: its lowest form also has Ir and Ta of the clean cell over 0.7 Å from any site, as when the guest pushes an atom aside or takes its place, or the other material flexes. Its routes don't pass that form, so its barriers assume equilibrium between the forms, and leaving it may take more.", "r²SCAN": -3.46, "PBEsol": -3.28, "RPBE": -3.26}, {"member": "F", "r²SCAN": -4.32, "PBEsol": -4.45, "RPBE": -4.04}, {"member": "Si", "r²SCAN": -2.75, "PBEsol": -2.99, "RPBE": -2.59}, {"member": "S", "r²SCAN": -3.51, "PBEsol": -3.6, "RPBE": -3.31}, {"member": "Cl", "r²SCAN": -4.13, "PBEsol": -4.4, "RPBE": -3.85}, {"member": "Th", "note": "For Th as an interstitial, or on a site beside an interstitial Ir atom, at the interface: its highest hop along [-101] moves 4 atoms at once, by 9.2 Å in all, in a cell only 10.9 Å wide, so its barrier may depend on that width.", "r²SCAN": -4.68, "PBEsol": -4.99, "RPBE": -4.17}], "agreement": {"margin": 0.05, "all methods": {"on_each_member's_sign": {"agree": 10, "disagree": 0}, "on_each_pair's_order": {"agree": 43, "disagree": 0, "too_close_to_tell": 2}}, "PBEsol against r²SCAN": {"on_each_member's_sign": {"agree": 10, "disagree": 0}, "on_each_pair's_order": {"agree": 43, "disagree": 0, "too_close_to_tell": 2}, "mean_difference": -0.093, "mean_absolute_difference_as_percent_of_the_mean_size": 4.5, "mean_absolute_difference_in_changes_between_members_as_percent_of_their_mean_size": 12.2}, "RPBE against r²SCAN": {"on_each_member's_sign": {"agree": 10, "disagree": 0}, "on_each_pair's_order": {"agree": 44, "disagree": 0, "too_close_to_tell": 1}, "mean_difference": 0.217, "mean_absolute_difference_as_percent_of_the_mean_size": 7.2, "mean_absolute_difference_in_changes_between_members_as_percent_of_their_mean_size": 9.1}}}]}